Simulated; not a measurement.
{"formula": "W2AlGe3", "space_group": "P4mm", "property": "orbital make-up of the electronic states", "method": {"name": "r²SCAN, with Löwdin's projections of the states", "program": "our DFT code", "known_error": "In our tests on 61 crystals, our DFT code and VASP agreed within 0.05 eV on a centre and 1 point on a share nine times in ten, but another choice of orbitals often changes a share by 10 to 60% of itself, and typically moves a centre by 0.1 eV, or by 0.3 for an early metal's d and 0.7 for a metal's p."}, "notes": ["Our DFT code projects the states on free atoms' orbitals, made orthogonal by Löwdin's method, and our own script averages over energy, so counts and shares are approximate.", "A shell's centre is the mean energy of the middle 80% of its filled states, over all its element's atoms, and its marks are the means around their 10% and 90% points. Its count includes its share of the bonds, so a formally empty shell has one too.", "Energies are from the Fermi level, and states are counted down to −17 eV. A shell may have gaps between its marks, so its centre is a mean and needn't be a level. Weight in a distant band can pull a mark far out, and the centre too.", "Densities of states are of both spins, and are converged to about 5%, except beside narrow peaks and in dips. Those at the Fermi level are averaged over about 0.1 eV, so beside a steep edge they take in its tail.", "The rest of the states lies in shells that aren't named, such as most elements' outer s, or in no orbital, as between the atoms. Most metals' empty p shells aren't projected on, so their neighbours' counts and shares take in part of that weight.", "These states are calculated without spin–orbit coupling, which would split W 5d."], "values": {"filled_shells": {"W 5d": {"electrons_per_atom": 5.3, "centre_eV": -2.48, "lower_mark_eV": -6.7, "upper_mark_eV": -0.7}, "Al 3p": {"electrons_per_atom": 2.1, "centre_eV": -4.44, "lower_mark_eV": -10.6, "upper_mark_eV": -1.0}, "Ge 4s": {"electrons_per_atom": 1.3, "centre_eV": -8.83, "lower_mark_eV": -12.2, "upper_mark_eV": -3.0}, "Ge 4p": {"electrons_per_atom": 2.7, "centre_eV": -4.14, "lower_mark_eV": -9.2, "upper_mark_eV": -1.4}}, "states_at_the_fermi_level_per_eV_per_atom": 0.33, "mean_states_per_eV_per_atom_in_ranges_from_the_fermi_level": {"−1.5 to 0 eV": 0.48, "−0.3 to 0 eV": 0.32, "0 to 0.3 eV": 0.34, "0 to 1.5 eV": 0.21}, "shares_at_the_fermi_level_percent": {"W 5d": 83, "Ge 4p": 9, "Al 3p": 4, "Ge 4s": 2, "the rest": 3}, "states_at_the_fermi_level_per_eV_per_atom_of_its_element": {"W 5d": 0.83, "Al 3p": 0.078, "Ge 4s": 0.01, "Ge 4p": 0.062}}, "structure": {"cell": {"a": 3.299, "c": 8.268}, "sites": [["W", "1a", 0, 0, 0], ["W", "1b", 0.5, 0.5, 0.4931], ["Al", "1a", 0, 0, 0.6663], ["Ge", "1a", 0, 0, 0.3431], ["Ge", "1b", 0.5, 0.5, 0.1614], ["Ge", "1b", 0.5, 0.5, 0.8295]], "relaxed_in": "r²SCAN", "starting_structure": "a guess, made by putting other elements into another crystal's structure, and relaxing or resizing it with learned potentials"}, "ground_state": {"method": "r²SCAN", "program": "our DFT code", "energy_above_hull_meV_per_atom": 77, "magnetic_order": "none"}, "notes_on_the_results": {"notes": ["Within 1.5 eV of the Fermi level the density of states, per eV and atom and averaged over about 0.1 eV, is highest (1.13) at the lower end of that range. Within 1.5 eV of the Fermi level it is lowest (0.12) at +0.60 eV."]}, "run_times": {"this_property": ["Our DFT code, r²SCAN single point with density of states (6 atoms, 605 k-points, 3,200-point k-mesh for the density of states): 50 s on 4 vCPUs (AMD EPYC)."]}}